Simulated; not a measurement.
{"material": "amorphous Si₆₇Y₃₃ oxynitride with 29% N", "family": "silicate, aluminate and oxynitride glasses", "design": {"Al": 0, "Mg": 0, "Sr": 0, "La": 0, "Y": 33, "Sc": 0, "Ta": 0, "Ti": 0, "nitrogen": 29}, "nominal_atomic_percent": {"Si": 25.74, "Y": 12.68, "O": 43.72, "N": 17.86}, "method": "One small cell of this glass, which a learned potential quenched from the melt. r²SCAN in the DFT code relaxed the atoms without spin, in a cell whose volume the potential had set, and HSE06 was run on the result. A gap lies between a cell's highest filled and lowest empty levels at Γ, so tail and defect states count. The formation energy is from the elements' crystals and O₂ and N₂ molecules, with no correction. The quench is many orders of magnitude faster than any real melt's, and the glass has no hydrogen or pores, so a deposited film may be denser or lighter. This composition may crystallise, unmix or lose nitrogen when it is really melted.", "check_against_measurements": "None of these values has been checked against measurements.", "atoms_in_the_cell": {"N": 14, "O": 34, "Si": 20, "Y": 10}, "shows_crystalline_order": false, "formation_energy_ev_per_atom": -2.636, "r2scan_gap_ev": 3.839, "hse06_gap_ev": 4.715, "relaxation": {"converged": true, "steps": 6, "energy_change_ev": -0.121, "largest_force_left_ev_per_angstrom": 0.054}, "structure_from_the_learned_potential": {"cubic_cell_side_angstrom": 10.068, "positions_angstrom": {"N": [[8.001, 0.494, 0.81], [1.334, 8.527, 1.109], [5.072, 5.86, 7.598], [6.141, 6.147, 1.517], [0.334, 3.307, 7.658], [0.979, 5.131, 5.556], [9.422, 3.063, 1.442], [5.719, 0.913, 6.129], [2.053, 8.891, 8.588], [0.623, 1.036, 9.876], [4.15, 8.129, 0.312], [4.751, 3.599, 6.046], [0.478, 7.199, 3.794], [4.744, 8.693, 7.581]], "O": [[2.972, 1.774, 6.837], [6.838, 0.154, 8.544], [6.356, 3.669, 1.118], [1.554, 4.053, 2.956], [9.345, 8.85, 9.225], [4.63, 3.278, 8.828], [6.256, 8.844, 1.926], [7.299, 8.576, 6.611], [7.817, 3.552, 6.627], [2.382, 4.183, 0.426], [8.311, 2.396, 9.163], [9.845, 2.373, 4.084], [5.393, 1.339, 2.128], [0.019, 6.302, 1.109], [3.38, 9.671, 2.635], [4.053, 4.454, 2.528], [3.991, 0.638, 9.411], [0.116, 8.006, 6.826], [9.219, 4.84, 3.44], [6.425, 4.32, 3.644], [1.54, 9.709, 5.784], [8.494, 6.34, 5.538], [2.684, 4.513, 7.752], [2.941, 2.076, 1.858], [2.728, 7.346, 6.49], [7.791, 0.148, 3.682], [3.743, 1.623, 4.334], [8.823, 8.405, 2.195], [0.661, 5.957, 8.276], [8.313, 4.935, 8.791], [4.777, 6.821, 5.184], [7.05, 7.966, 9.768], [9.019, 0.788, 6.036], [2.944, 6.969, 2.355]], "Si": [[10.035, 3.474, 2.94], [3.965, 1.129, 2.791], [9.265, 1.772, 0.371], [5.689, 4.677, 2.232], [4.34, 1.932, 5.893], [0.176, 7.584, 2.15], [5.828, 7.644, 0.882], [4.413, 7.182, 6.765], [7.827, 9.427, 9.577], [9.806, 5.863, 4.636], [1.639, 8.551, 6.894], [2.747, 3.682, 1.911], [0.817, 9.452, 9.75], [8.722, 3.522, 7.997], [4.37, 4.299, 7.563], [7.669, 9.586, 2.224], [3.794, 9.158, 8.963], [6.134, 9.647, 7.083], [3.024, 8.429, 1.675], [1.113, 4.778, 7.205]], "Y": [[2.717, 6.125, 4.328], [9.069, 8.897, 5.142], [6.377, 5.192, 5.591], [8.62, 6.945, 7.842], [5.869, 1.875, 0.032], [0.879, 1.737, 5.865], [8.208, 4.999, 0.959], [2.445, 2.347, 8.983], [1.937, 6.267, 9.979], [7.522, 1.93, 5.023]]}}, "structure_relaxed_by_dft": {"cubic_cell_side_angstrom": 10.068, "positions_angstrom": {"N": [[8.008, 0.481, 0.811], [1.334, 8.511, 1.085], [5.019, 5.871, 7.613], [6.113, 6.139, 1.495], [0.345, 3.294, 7.651], [0.999, 5.145, 5.567], [9.435, 3.059, 1.447], [5.735, 0.924, 6.144], [2.046, 8.922, 8.563], [0.613, 1.034, 9.869], [4.138, 8.146, 0.312], [4.762, 3.593, 6.069], [0.489, 7.17, 3.782], [4.733, 8.715, 7.579]], "O": [[2.984, 1.747, 6.854], [6.842, 0.15, 8.547], [6.367, 3.657, 1.145], [1.561, 4.037, 2.971], [9.34, 8.831, 9.217], [4.614, 3.273, 8.836], [6.26, 8.823, 1.945], [7.296, 8.575, 6.61], [7.817, 3.524, 6.626], [2.363, 4.184, 0.442], [8.297, 2.43, 9.188], [9.856, 2.359, 4.09], [5.398, 1.318, 2.131], [10.058, 6.302, 1.098], [3.364, 9.681, 2.633], [4.048, 4.455, 2.524], [3.977, 0.646, 9.429], [0.118, 8.0, 6.82], [9.22, 4.819, 3.458], [6.393, 4.372, 3.645], [1.52, 9.688, 5.74], [8.502, 6.327, 5.541], [2.681, 4.494, 7.758], [2.957, 2.081, 1.851], [2.718, 7.351, 6.497], [7.792, 0.152, 3.688], [3.769, 1.625, 4.338], [8.842, 8.42, 2.233], [0.666, 5.953, 8.269], [8.326, 4.948, 8.735], [4.782, 6.877, 5.199], [7.04, 7.96, 9.773], [9.035, 0.789, 6.063], [2.963, 6.988, 2.361]], "Si": [[10.041, 3.469, 2.954], [3.972, 1.13, 2.792], [9.257, 1.774, 0.375], [5.674, 4.68, 2.224], [4.347, 1.928, 5.906], [0.174, 7.567, 2.141], [5.811, 7.64, 0.89], [4.4, 7.196, 6.777], [7.823, 9.417, 9.581], [9.82, 5.85, 4.642], [1.63, 8.557, 6.878], [2.749, 3.68, 1.922], [0.815, 9.451, 9.731], [8.735, 3.511, 7.977], [4.369, 4.303, 7.576], [7.663, 9.588, 2.237], [3.79, 9.176, 8.958], [6.132, 9.654, 7.078], [3.014, 8.438, 1.673], [1.125, 4.766, 7.207]], "Y": [[2.722, 6.161, 4.344], [9.084, 8.917, 5.125], [6.351, 5.201, 5.589], [8.637, 6.953, 7.814], [5.861, 1.874, 0.033], [0.922, 1.731, 5.844], [8.197, 4.951, 0.889], [2.445, 2.367, 8.97], [1.945, 6.261, 9.961], [7.556, 1.928, 5.041]]}}, "run_times": ["a learned potential's quench at 7 K/ps in LAMMPS, 4 melts to a run, 4 runs (398 to 401 atoms): 3,495 to 5,015 s each on 4 vCPUs (AMD EPYC, Intel Xeon).", "a learned potential's quench of 6 small cells in LAMMPS (78 atoms): 282 s on 4 vCPUs (AMD EPYC).", "r²SCAN relaxation, 6 runs (78 to 81 atoms): 30 to 42 s each on 16 vCPUs (AMD EPYC, Intel Xeon).", "r²SCAN single point, 6 runs (78 to 81 atoms): 6 to 10 s each on 16 vCPUs (AMD EPYC, Intel Xeon).", "HSE06 single point, 6 runs (78 to 81 atoms): 12 to 32 s each on 16 vCPUs (AMD EPYC, Intel Xeon)."]}